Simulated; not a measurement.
{"material": "Pmna PdP₂O₆(010) on R3m GeTe(11-20)", "family": "junctions of semiconductors and insulators", "design": {"substrate": "GeTe", "film": "PdP2O6", "fit": 1}, "method": "One abrupt interface between two stoichiometric slabs in vacuum, at 0 K, with the film strained to the substrate. Indices are on the axes of each space group's standard setting. Each crystal was relaxed beforehand in r²SCAN+rVV10 in VASP. The learned potential PET-MAD ranked its faces and endings, and with D3 chose the arrangement, and but for magnetic metals and some other magnets set the film's thinning and inner displacements and each slab's far face, which DFT holds as they are. r²SCAN+rVV10 in our DFT code (PAW, 480 eV, dipole correction) relaxed up to 6 Å on each side of the interface, and the same atoms of each slab alone, for up to three pairs of endings. The values are those of the pair with the highest work of separation less the cost of its two cuts, which is the potential's less what the bare slabs gain in DFT. Band edges are those of the unstrained bulk crystals in HSE06, plus any spin–orbit shift, lined up by the atoms' potentials in each slab's middle, and followed to the interface along any field there. The spin–orbit shifts of GeTe are HSE06's own, on that build. They're how far the whole zone's edges move, against the mean potential, when the coupling is turned on. The spin–orbit shifts of PdP₂O₆ are from r²SCAN in VASP.", "check_against_measurements": {"summary": "The valence offsets were compared with published measurements on 103 pairs, whatever face was measured, and the conduction offsets on 40, many of them derived from measured gaps. They were 0.91 and 0.93 eV off (root mean square). Half of the valence offsets were within 0.38 eV, but 19 missed by over 1 eV, and the worst by 3.9 eV. Sorted afterwards, those with a face that is said to be made neutral by a partly filled plane, or with a warning of a field, did no better than predicting no change, and those with a gap of over 6 eV were about 1.2 eV off. The work and the dipole are unchecked. About a fifth of the library was added after this comparison: most of its magnets, ordered alloys and semimetals, every crystal of over 24 atoms, and those with Pr, Nd or a noble gas.", "properties": {"valence offset": {"bar": "missed, with a mean error in a change of 0.92 eV, against a bar of 0.35 and 1.76 for predicting no change", "least_change_taken_as_resolved": "0.95 eV"}, "conduction offset": {"bar": "missed, with a mean error in a change of 0.70 eV, against a bar of 0.35 and 1.42 for predicting no change", "least_change_taken_as_resolved": "0.95 eV"}}}, "known_limit": "Our DFT code often warns that a k-mesh, which is shifted off Γ, lacks the crystal's symmetry. For 107 bulk crystals with that warning, the HSE06 gaps were within 0.1 eV of VASP's. Its effect on the slabs is untested.", "warnings": ["Nothing tests how far the two crystals would react in time, or whether this interface could be grown. Other faces, endings or oxygen contents can give very different values."], "caution": "Some of these results are doubtful; see the notes after them.", "substrate": {"formula": "GeTe", "space_group": "R3m", "lattice_lengths_A": [4.177, 4.177, 10.751], "face": "(11-20)", "cells_in_the_ending": 1, "outer_planes_before_relaxing": "GeTe, GeTe at 2.1 Å", "on_the_relaxed_bare_face": "each element's outermost atom lies at a depth of 0.0 Å for Te and 0.2 Å for Ge", "hse06_gap_eV": 0.6, "r2scan_rvv10_gap_without_spin_orbit_coupling_eV": 0.55, "spin_orbit_coupling_included": true, "bare_ionisation_energy_eV": 4.68, "bare_electron_affinity_eV": 4.08}, "film": {"formula": "PdP2O6", "space_group": "Pmna", "lattice_lengths_A": [12.543, 4.456, 4.148], "face": "(010)", "cells_in_the_ending": 1, "outer_planes_before_relaxing": "O₂, O at 0.3 Å, P₂ at 1.1 Å, O at 1.8 Å (the cut goes through a plane of O₂, and leaves it partly filled, with O)", "on_the_relaxed_bare_face": "each element's outermost atom lies at a depth of 0.0 Å for O, 1.0 Å for P and 3.4 Å for Pd", "note": "The lattice lengths are the unstrained crystal's, and the bare levels the strained film's.", "hse06_gap_eV": 3.95, "r2scan_rvv10_gap_without_spin_orbit_coupling_eV": 2.23, "spin_orbit_coupling_included": true, "bare_ionisation_energy_eV": 9.31, "bare_electron_affinity_eV": 5.36}, "fit": "1 cell of PdP₂O₆(010) on 2 of GeTe(11-20), with [001] along [1-10-1], in 51.9 Å² and 134 atoms; the film is strained by +4.7% and −4.8% in the plane and +0.6% along its normal", "values": {"valence_offset_eV": null, "conduction_offset_eV": null, "work_of_separation_J_per_m2": null, "shortest_distance_across_A": 1.98, "interface_dipole_eV": null, "alignment": null}, "standard_errors": {}, "definitions": {"valence_offset_eV": "The film's valence edge less the substrate's.", "conduction_offset_eV": "The film's conduction edge less the substrate's.", "work_of_separation_J_per_m2": "The energy to part the interface into two relaxed slabs, with the film still strained.", "shortest_distance_across_A": "The shortest distance between an atom of the substrate and one of the film.", "interface_dipole_eV": "How far joining raises the film's levels against the substrate's, from where a common vacuum level puts them."}, "search": ["GeTe ends, before relaxing and in one cell of its face, in GeTe, GeTe at 2.1 Å", "PdP₂O₆ ends, before relaxing and in one cell of its face, in O₂, O at 0.3 Å, P₂ at 1.1 Å, O at 1.8 Å (the cut goes through a plane of O₂, and leaves it partly filled, with O)"], "other_endings": [], "bonding": "shortest distance across 1.98 Å (O–Ge, the film's atom first); contacts within 1.17 times their covalent radii and 0.7 Å of both atoms' shortest: O–Ge 1.9 per nm² at 1.98 Å", "structure": {"cell_A": [[4.32, 0.0, 0.0], [0.562, 12.004, 0.0], [0.0, 0.0, 61.44]], "symbols": "Ge Te Ge Te Ge Te Ge Te Ge Te Ge Te Ge Te Ge Te Ge Te Ge Te Ge Te Ge Te Ge Te Ge Te Ge Te Ge Te Ge Te Ge Te Ge Te Ge Te Ge Te Ge Te O O O P P O O O Pd Pd O O O O O O P P P P O O O O O O Pd Pd O O O O O O P P P P O O O O O O Pd Pd O O O O O O P P P P O O O O O O Pd Pd O O O O O O P P P P O O O O O O Pd Pd O O O P P O O O", "substrate_atoms": 44, "positions_from_the_learned_potential_A": [[4.3, 6.07, 6.86], [4.1, 2.76, 6.59], [2.08, 2.94, 8.47], [2.08, 5.78, 8.66], [4.51, 6.08, 10.93], [4.14, 2.79, 10.85], [2.28, 2.99, 12.92], [2.13, 5.79, 12.92], [4.58, 5.99, 15.01], [4.15, 2.79, 15.01], [2.28, 2.99, 17.09], [2.13, 5.79, 17.09], [4.58, 5.99, 19.18], [4.15, 2.79, 19.18], [2.28, 2.99, 21.27], [2.13, 5.79, 21.27], [4.55, 6.09, 23.42], [4.16, 2.83, 23.26], [2.08, 3.07, 25.59], [2.16, 5.88, 25.47], [0.43, 6.18, 27.7], [4.09, 2.93, 27.4], [4.02, 0.07, 6.86], [4.39, 8.76, 6.59], [2.36, 8.94, 8.47], [2.36, 11.78, 8.66], [4.23, 0.08, 10.93], [4.42, 8.8, 10.85], [2.56, 8.99, 12.92], [2.41, 11.8, 12.92], [4.86, 11.99, 15.01], [4.43, 8.8, 15.01], [2.56, 8.99, 17.09], [2.41, 11.8, 17.09], [4.86, 11.99, 19.18], [4.43, 8.8, 19.18], [2.56, 8.99, 21.27], [2.41, 11.8, 21.27], [4.27, 0.1, 23.3], [4.45, 8.83, 23.32], [2.43, 8.99, 25.81], [2.38, 11.88, 25.56], [4.04, 0.26, 27.36], [4.49, 8.91, 27.67], [0.4, 1.47, 53.97], [4.1, 9.45, 54.85], [2.46, 11.36, 54.32], [0.89, 0.19, 53.42], [3.53, 10.27, 53.8], [4.62, 11.17, 53.04], [2.75, 9.59, 52.65], [1.68, 0.42, 52.1], [0.93, 2.01, 51.28], [3.29, 8.22, 51.4], [4.19, 0.84, 50.02], [3.81, 6.8, 50.05], [0.22, 3.54, 50.11], [4.12, 9.5, 50.09], [2.26, 11.13, 49.74], [2.03, 5.14, 49.64], [0.65, 0.07, 49.0], [0.94, 4.19, 48.97], [3.34, 10.21, 49.02], [3.1, 6.09, 48.96], [4.19, 5.15, 48.26], [4.43, 11.14, 48.31], [1.7, 3.46, 47.89], [2.56, 9.54, 47.94], [1.46, 0.73, 47.93], [2.33, 6.81, 47.87], [0.8, 2.13, 46.73], [3.23, 8.14, 46.72], [4.21, 0.81, 45.56], [3.9, 6.75, 45.49], [4.45, 3.53, 45.51], [4.13, 9.46, 45.56], [2.29, 11.15, 45.25], [2.01, 5.13, 45.13], [0.65, 0.07, 44.52], [0.92, 4.2, 44.43], [3.36, 10.21, 44.53], [3.1, 6.07, 44.43], [4.17, 5.15, 43.7], [4.45, 11.13, 43.83], [1.7, 3.46, 43.41], [2.56, 9.54, 43.46], [1.46, 0.73, 43.45], [2.33, 6.81, 43.39], [0.8, 2.13, 42.24], [3.23, 8.14, 42.24], [4.21, 0.81, 41.08], [3.9, 6.75, 41.01], [4.45, 3.53, 41.03], [4.13, 9.46, 41.08], [2.29, 11.15, 40.77], [2.01, 5.13, 40.64], [0.65, 0.07, 40.03], [0.92, 4.2, 39.95], [3.36, 10.21, 40.05], [3.1, 6.07, 39.95], [4.17, 5.15, 39.22], [4.45, 11.13, 39.35], [1.7, 3.46, 38.92], [2.56, 9.54, 38.98], [1.46, 0.73, 38.97], [2.33, 6.81, 38.91], [0.8, 2.13, 37.76], [3.23, 8.14, 37.75], [4.28, 0.81, 36.49], [3.81, 6.81, 36.4], [4.43, 3.55, 36.55], [4.15, 9.47, 36.57], [2.34, 11.12, 36.14], [1.98, 5.15, 36.1], [0.7, 0.05, 35.44], [0.88, 4.2, 35.45], [3.42, 10.16, 35.46], [3.05, 6.08, 35.35], [4.14, 5.12, 34.69], [4.5, 11.1, 34.76], [1.62, 3.42, 34.39], [2.69, 9.45, 34.37], [1.42, 0.71, 34.3], [2.29, 6.71, 34.23], [0.45, 2.16, 33.3], [2.9, 8.17, 32.88], [2.99, 7.1, 31.19], [3.86, 3.66, 32.31], [1.27, 5.28, 31.41], [0.26, 4.04, 31.04], [2.36, 5.94, 30.49], [3.46, 4.84, 30.17], [0.95, 3.06, 30.21], [1.79, 6.27, 29.12]], "relaxed_positions_A": [[4.3, 6.07, 6.86], [4.1, 2.76, 6.59], [2.08, 2.94, 8.47], [2.08, 5.78, 8.66], [4.51, 6.08, 10.93], [4.14, 2.79, 10.85], [2.28, 2.99, 12.92], [2.13, 5.79, 12.92], [4.58, 5.99, 15.01], [4.15, 2.79, 15.01], [2.28, 2.99, 17.09], [2.13, 5.79, 17.09], [4.58, 5.99, 19.18], [4.15, 2.79, 19.18], [2.28, 2.99, 21.27], [2.13, 5.79, 21.27], [4.57, 6.08, 23.4], [4.12, 2.81, 23.31], [2.09, 3.04, 25.57], [2.15, 5.88, 25.46], [0.42, 6.16, 27.66], [4.06, 2.86, 27.41], [4.02, 0.07, 6.86], [4.39, 8.76, 6.59], [2.36, 8.94, 8.47], [2.36, 11.78, 8.66], [4.23, 0.08, 10.93], [4.42, 8.8, 10.85], [2.56, 8.99, 12.92], [2.41, 11.8, 12.92], [4.86, 11.99, 15.01], [4.43, 8.8, 15.01], [2.56, 8.99, 17.09], [2.41, 11.8, 17.09], [4.86, 11.99, 19.18], [4.43, 8.8, 19.18], [2.56, 8.99, 21.27], [2.41, 11.8, 21.27], [4.23, 0.07, 23.26], [4.41, 8.83, 23.36], [2.48, 8.96, 25.76], [2.38, 11.86, 25.48], [4.03, 0.21, 27.28], [4.49, 8.89, 27.64], [0.39, 1.47, 53.95], [4.08, 9.46, 54.84], [2.44, 11.37, 54.31], [0.88, 0.2, 53.41], [3.52, 10.27, 53.79], [4.61, 11.18, 53.03], [2.73, 9.6, 52.64], [1.66, 0.43, 52.09], [0.92, 2.02, 51.27], [3.28, 8.23, 51.38], [4.18, 0.85, 50.0], [3.8, 6.81, 50.04], [0.21, 3.55, 50.1], [4.11, 9.51, 50.07], [2.25, 11.14, 49.72], [2.02, 5.15, 49.63], [0.64, 0.07, 48.99], [0.93, 4.2, 48.96], [3.33, 10.22, 49.01], [3.09, 6.1, 48.94], [4.17, 5.16, 48.25], [4.42, 11.15, 48.3], [1.68, 3.46, 47.88], [2.55, 9.55, 47.93], [1.45, 0.74, 47.92], [2.32, 6.82, 47.86], [0.78, 2.14, 46.71], [3.22, 8.15, 46.71], [4.2, 0.82, 45.55], [3.89, 6.76, 45.48], [4.44, 3.54, 45.5], [4.12, 9.47, 45.54], [2.27, 11.16, 45.24], [2.0, 5.14, 45.11], [0.64, 0.08, 44.5], [0.91, 4.21, 44.42], [3.34, 10.22, 44.51], [3.08, 6.08, 44.42], [4.16, 5.16, 43.69], [4.44, 11.14, 43.81], [1.68, 3.46, 43.39], [2.55, 9.55, 43.45], [1.45, 0.74, 43.44], [2.32, 6.82, 43.38], [0.78, 2.14, 42.23], [3.22, 8.15, 42.22], [4.2, 0.82, 41.06], [3.89, 6.76, 40.99], [4.44, 3.54, 41.01], [4.12, 9.47, 41.06], [2.27, 11.16, 40.76], [2.0, 5.14, 40.63], [0.64, 0.08, 40.02], [0.91, 4.21, 39.93], [3.34, 10.22, 40.03], [3.08, 6.08, 39.94], [4.16, 5.16, 39.2], [4.44, 11.14, 39.33], [1.68, 3.46, 38.91], [2.55, 9.55, 38.96], [1.45, 0.74, 38.95], [2.32, 6.82, 38.89], [0.78, 2.14, 37.74], [3.22, 8.15, 37.74], [4.27, 0.82, 36.49], [3.81, 6.81, 36.41], [4.42, 3.57, 36.55], [4.13, 9.49, 36.57], [2.33, 11.14, 36.15], [1.98, 5.16, 36.1], [0.68, 0.06, 35.44], [0.88, 4.22, 35.45], [3.4, 10.17, 35.46], [3.04, 6.09, 35.35], [4.14, 5.13, 34.69], [4.48, 11.11, 34.76], [1.61, 3.43, 34.4], [2.66, 9.46, 34.38], [1.39, 0.72, 34.29], [2.28, 6.73, 34.24], [0.46, 2.2, 33.29], [2.89, 8.16, 32.86], [3.0, 7.07, 31.15], [3.87, 3.68, 32.31], [1.27, 5.28, 31.38], [0.26, 4.05, 31.02], [2.36, 5.93, 30.45], [3.46, 4.81, 30.15], [0.95, 3.04, 30.22], [1.8, 6.24, 29.08]], "largest_force_eV_per_A": 0.054}, "notes_on_the_results": {"warnings": ["The slab of PdP₂O₆ carries a field. The values are less sure for that.", "Alone, the slab of PdP₂O₆ has states deep in its gap, as a face that isn't fully reconstructed does. Its bare levels, the dipole and the work may therefore be far from a real surface's, and so may the line-up where the crystals hardly bond.", "The joined cell has next to no gap in r²SCAN, so the offsets depend on how the states there are filled.", "The joined cell has rearranged, moving an atom of O in PdP₂O₆ by 1.3 Å, and another search could end elsewhere.", "Alone, the slab of PdP₂O₆ has rearranged, moving an atom of O by 1.8 Å. Its bare levels are that slab's, and the work is measured against it.", "The comparison with measurements had no search of the whole zone, and took every spin–orbit shift from r²SCAN, so it doesn't test how the edges of GeTe are found here."], "why_null": "Values of valence_offset_eV, conduction_offset_eV, work_of_separation_J_per_m2, interface_dipole_eV and alignment that aren't known to be sound are left out."}, "run_times": ["structure search with the learned potential PET-MAD and D3 (134 atoms): 552 s on 16 vCPUs (AMD EPYC).", "r²SCAN+rVV10 potentials and edges of a bulk crystal in our DFT code, 2 runs (2 to 18 atoms): 9 to 11 s each on 16 vCPUs (AMD EPYC).", "HSE06 band edges of a bulk crystal in our DFT code, 2 runs (2 to 18 atoms): 11 to 20 s each on 16 vCPUs (AMD EPYC, Intel Xeon).", "r²SCAN+rVV10 relaxation of a slab in our DFT code, 3 runs (44 to 134 atoms): 78 to 703 s each on 16 vCPUs (AMD EPYC, Intel Xeon).", "r²SCAN+rVV10 single point of a slab in our DFT code, 3 runs (44 to 134 atoms): 74 to 285 s each on 16 vCPUs (Intel Xeon).", "HSE06 band edges of GeTe, at listed points and over the zone, in our DFT code (2 atoms): 11 s on 16 vCPUs (AMD EPYC).", "HSE06 band edges of GeTe over the zone, without and with spin–orbit coupling, each started from r²SCAN, in our DFT code (2 atoms): 110 s on 16 vCPUs (Intel Xeon).", "HSE06 band edges of PdP₂O₆, at listed points and over the zone, in our DFT code (18 atoms): 15 s on 16 vCPUs (AMD EPYC)."]}